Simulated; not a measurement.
{"material": "Pnma PtSi(101) on P2₁2₁2₁ As₂O₅(100)", "family": "metals on semiconductors and insulators", "design": {"substrate": "As2O5", "film": "PtSi", "fit": 1}, "method": "One abrupt interface between two stoichiometric slabs in vacuum, at 0 K, with the film strained to the substrate. Indices are on the axes of each space group's standard setting. Each crystal was relaxed beforehand in r²SCAN+rVV10 in VASP. The learned potential PET-MAD ranked its faces and endings, and with D3 chose the arrangement, and but for magnetic metals and some other magnets set the film's thinning and inner displacements and each slab's far face, which DFT holds as they are. r²SCAN+rVV10 in our DFT code (PAW, 480 eV, dipole correction) relaxed up to 6 Å on each side of the interface, and the same atoms of each slab alone, for up to three pairs of endings. The values are those of the pair with the highest work of separation less the cost of its two cuts, which is the potential's less what the bare slabs gain in DFT. Band edges are those of the unstrained bulk crystals in HSE06, plus any spin–orbit shift from r²SCAN in VASP, lined up by the atoms' potentials in each slab's middle, and followed to the interface along any field there.", "check_against_measurements": {"summary": "The barriers were compared with published measurements on 249 pairs, whatever face was measured and with a pair's two barriers related by its measured gap, and were 0.45 eV off for electrons and 0.53 for holes (root mean square), with the largest misses on wide gaps. Their differences between two substrates under one metal beat predicting none, though for electrons only narrowly without the gaps of over 5 eV, but those between two metals on one substrate didn't: they were 0.44 eV off against 0.38, though 70% of those measured at 0.2 eV or more had the right sign. The works were compared with those of 62 pairs, mostly from liquid drops on ceramics or glass and then raised by 28% (the median by which the solid metals' calculated surface energies exceed their liquids' measured surface tensions), and were 0.76 J/m² too high on average, most of all on nitrides, SiC and diamond, and their differences were worse than predicting none (1.04 against 0.54 J/m²). The dipole is unchecked. Where two metals' barriers were calculated to differ by 0.65 eV or more, the measured difference was typically a third of that, so a ranking of metals is the calculation's, and may not hold in real contacts. The 25 electron barriers that were calculated at 0.6 eV or less, with 1.5 eV or more for holes, were 0.5 eV too low on average. About a fifth of the library was added after this comparison: most of its magnets, ordered alloys and semimetals, every crystal of over 24 atoms, and those with Pr, Nd or a noble gas. Eleven electron barriers with those metals, seven of them Cr's, were then 0.77 eV off, or 0.43 without Cr on BN, which was 2.2 eV too low. Three more were stopped unfinished.", "properties": {"electron barrier": {"bar": "missed, with an error in a change of substrate of 0.63 eV, against a bar of 0.40 and 1.31 for predicting no change", "least_change_taken_as_resolved": "0.65 eV"}, "hole barrier": {"bar": "missed, with an error in a change of substrate of 0.80 eV, against a bar of 0.40 and 1.71 for predicting no change", "least_change_taken_as_resolved": "0.8 eV"}}, "failed": {"a barrier's change between two metals on one substrate": "an error of 0.44 eV, against a bar of 0.40 and 0.38 for predicting no change", "work of separation": "an error in a change of 1.04 J/m², against a bar of 0.45 and 0.54 for predicting no change"}}, "known_limit": "Against measurements of liquid metals on crystals with a gap, this method's works of separation did worse than predicting no change. They are those of ideal, clean faces, and can be many times the measured ones, above all on diamond, SiC and nitrides.", "warnings": ["Only those faces of As₂O₅ that have small cells were tried, so it may have one of lower energy.", "Nothing tests how far the two crystals would react in time, or whether this interface could be grown. Other faces, endings or oxygen contents can give very different values."], "caution": "Some of these results are doubtful; see the notes after them.", "substrate": {"formula": "As2O5", "space_group": "P2_12_12_1", "lattice_lengths_A": [4.635, 8.477, 8.655], "face": "(100)", "cells_in_the_ending": 1, "outer_planes_before_relaxing": "O, O₂ at 0.8 Å, As₂O at 1.2 Å, O at 1.4 Å (the cut goes through a plane of As₂O₃, and leaves it partly filled, with As₂O₂)", "on_the_relaxed_bare_face": "each element's outermost atom lies at a depth of 0.0 Å for O and 1.2 Å for As", "hse06_gap_eV": 3.79, "r2scan_rvv10_gap_without_spin_orbit_coupling_eV": 2.52, "spin_orbit_coupling_included": true, "bare_ionisation_energy_eV": 9.81, "bare_electron_affinity_eV": 6.02}, "film": {"formula": "PtSi", "space_group": "Pnma", "lattice_lengths_A": [5.611, 3.606, 5.932], "face": "(101)", "cells_in_the_ending": 1, "outer_planes_before_relaxing": "Pt₂Si, Si at 0.9 Å, Si at 1.7 Å, Pt₂Si at 2.5 Å", "on_the_relaxed_bare_face": "each element's outermost atom lies at a depth of 0.0 Å for Si and 0.1 Å for Pt", "note": "The lattice lengths are the unstrained crystal's, and the bare levels the strained film's.", "bare_work_function_eV": 5.11}, "fit": "5 cells of PtSi(101) on 2 of As₂O₅(100), with [10-1] along [010], in 146.7 Å² and 344 atoms; the film is strained by +3.8% and −4.0% in the plane and +0.7% along its normal", "values": {"electron_barrier_eV": 0.14, "hole_barrier_eV": 3.65, "work_of_separation_J_per_m2": 1.91, "shortest_distance_across_A": 1.64, "interface_dipole_eV": -1.05}, "standard_errors": {"electron_barrier_eV": 0.2, "hole_barrier_eV": 0.2, "interface_dipole_eV": 0.2}, "definitions": {"electron_barrier_eV": "The substrate's conduction edge less the Fermi level.", "hole_barrier_eV": "The Fermi level less the substrate's valence edge.", "work_of_separation_J_per_m2": "The energy to part the interface into two relaxed slabs, with the film still strained.", "shortest_distance_across_A": "The shortest distance between an atom of the substrate and one of the film.", "interface_dipole_eV": "How far joining raises the film's levels against the substrate's, from where a common vacuum level puts them.", "standard_errors": "Rough allowances for tied endings, a field in a slab, charge in r²SCAN's bands or a semimetal's gap on the k-mesh. They aren't statistical, and leave out the method's own error."}, "search": ["the learned potential PET-MAD, with D3's dispersion, relaxed 48 placings of 3 pairs of endings, and has a work of separation of 2.04 J/m² for this one", "As₂O₅ ends, before relaxing and in one cell of its face, in O, O₂ at 0.8 Å, As₂O at 1.2 Å, O at 1.4 Å (the cut goes through a plane of As₂O₃, and leaves it partly filled, with As₂O₂)", "PtSi ends, before relaxing and in one cell of its face, in Pt₂Si, Si at 0.9 Å, Si at 1.7 Å, Pt₂Si at 2.5 Å"], "other_endings": ["in the same DFT with As₂O₅ ending in AsO, AsO₂ at 1.2 Å, O at 1.4 Å, O at 1.8 Å (the cut goes through a plane of As₂O₃, and leaves it partly filled, with AsO), which ranks 0.83 J/m² behind: electron barrier 0.28 eV, hole barrier 3.51 eV, dipole −0.48 eV and work of separation 1.15 J/m², with a bare ionisation energy of 9.11 eV for As₂O₅ and Si–O nearest across (its joined cell's furthest atom, of O, moved 1.71 Å; less sure, for charge in r²SCAN's own bands and a rearranged joined cell)", "in the same DFT with As₂O₅ ending in AsO, O₂ at 0.9 Å, AsO₂ at 1.3 Å, AsO₂ at 2.2 Å (the cut goes through a plane of As₂O₃, and leaves it partly filled, with AsO), which ranks 1.09 J/m² behind: electron barrier 1.04 eV, hole barrier 2.75 eV, dipole −1.13 eV and work of separation 0.86 J/m², with a bare ionisation energy of 8.99 eV for As₂O₅ and Si–O nearest across (its joined cell's furthest atom, of O, moved 1.83 Å; less sure, for a rearranged joined cell)"], "bonding": "shortest distance across 1.64 Å (Si–O, the film's atom first); contacts within 1.17 times their covalent radii and 0.7 Å of both atoms' shortest: Si–O 4.1 per nm² at 1.64–1.77 Å, Pt–O 2.0 per nm² at 2.21–2.28 Å, Pt–As 1.4 per nm² at 2.41–2.89 Å", "structure": {"cell_A": [[8.477, 0.0, 0.0], [0.0, 17.311, 0.0], [0.0, 0.0, 44.8]], "symbols": "O O O As As O O O O As As O O O O O O As As O O O O As As O O O O O O As As O O O O As As O O O O O O As As O O O O As As O O O O O O As As O O O O As As O O O O O O As As O O O O As As O O O O O O As As O O O O As As O O O O O O As As O O O O As As O O O O O O As As O O O O As As O O O O O O As As O O O O As As O O O O O O As As O O O O As As O O O O O O As As O O O O As As O O O O O O As As O O O O As As O O O O O O As As O O O O As As O O O O O O As As O O O O As As O O O O O O As As O O O O As As O O O Pt Pt Si Si Si Si Pt Pt Pt Pt Si Si Si Si Pt Pt Pt Pt Si Si Si Si Pt Pt Pt Pt Si Si Si Si Pt Pt Pt Pt Si Si Si Si Pt Pt Pt Pt Si Si Si Si Pt Pt Pt Pt Si Si Si Si Pt Pt Pt Pt Si Si Si Si Pt Pt Pt Pt Si Si Si Si Pt Pt Pt Pt Si Si Si Si Pt Pt Pt Pt Si Si Si Si Pt Pt Pt Pt Si Si Si Si Pt Pt Pt Pt Si Si Si Si Pt Pt Pt Pt Si Si Si Si Pt Pt Pt Pt Si Si Si Si Pt Pt", "substrate_atoms": 224, "positions_from_the_learned_potential_A": [[7.46, 2.21, 6.66], [1.59, 1.24, 7.55], [4.35, 1.17, 7.6], [5.56, 5.02, 7.92], [8.32, 1.66, 7.89], [1.89, 8.5, 7.75], [8.01, 0.11, 8.62], [4.28, 3.91, 8.52], [6.88, 4.63, 9.0], [4.47, 2.19, 8.83], [1.03, 7.98, 9.25], [4.97, 6.49, 8.88], [0.09, 2.74, 9.22], [6.08, 2.09, 9.49], [2.28, 6.63, 9.5], [8.32, 6.82, 9.83], [3.3, 2.15, 10.11], [7.14, 3.34, 10.21], [3.88, 6.78, 10.12], [1.43, 0.4, 10.49], [4.11, 8.43, 10.47], [8.43, 4.38, 11.09], [5.78, 3.91, 11.26], [8.2, 6.02, 11.34], [2.97, 0.9, 11.36], [7.52, 2.02, 11.44], [4.02, 5.79, 11.48], [6.59, 6.43, 11.7], [1.92, 2.17, 12.17], [4.45, 1.44, 12.28], [0.96, 6.45, 12.38], [5.52, 5.15, 12.5], [0.28, 1.87, 12.56], [2.69, 8.3, 12.64], [0.04, 0.21, 12.84], [4.28, 4.12, 13.32], [6.92, 4.7, 13.53], [4.52, 2.46, 13.62], [1.29, 7.8, 13.65], [5.16, 6.54, 13.71], [0.18, 2.88, 13.89], [6.15, 2.18, 14.04], [2.33, 6.5, 14.44], [8.29, 7.21, 14.59], [3.31, 2.22, 14.77], [7.19, 3.48, 14.83], [3.96, 6.78, 14.86], [1.56, 0.37, 14.95], [4.2, 8.45, 15.16], [8.44, 4.53, 15.64], [5.79, 3.96, 15.85], [8.2, 6.2, 15.94], [2.95, 0.85, 15.97], [7.55, 2.11, 16.02], [4.06, 5.78, 16.21], [6.56, 6.48, 16.36], [1.91, 2.15, 16.76], [4.42, 1.45, 16.91], [0.92, 6.44, 17.09], [5.53, 5.18, 17.15], [0.28, 1.87, 17.18], [2.68, 8.29, 17.27], [0.04, 0.21, 17.47], [4.28, 4.12, 17.96], [6.92, 4.7, 18.17], [4.52, 2.46, 18.26], [1.29, 7.8, 18.28], [5.16, 6.54, 18.34], [0.18, 2.88, 18.53], [6.15, 2.18, 18.68], [2.33, 6.5, 19.07], [8.29, 7.21, 19.22], [3.31, 2.22, 19.41], [7.19, 3.48, 19.46], [3.96, 6.78, 19.49], [1.56, 0.37, 19.58], [4.2, 8.45, 19.79], [8.41, 4.53, 20.32], [5.81, 3.96, 20.54], [8.18, 6.2, 20.54], [2.95, 0.84, 20.55], [7.55, 2.14, 20.71], [4.04, 5.79, 20.85], [6.58, 6.5, 21.06], [1.92, 2.16, 21.43], [4.41, 1.44, 21.51], [0.92, 6.41, 21.68], [5.49, 5.22, 21.76], [0.3, 1.82, 21.79], [2.7, 8.29, 21.94], [0.08, 0.16, 22.0], [4.31, 4.12, 22.63], [6.89, 4.75, 22.91], [4.54, 2.46, 22.82], [1.29, 7.78, 22.84], [5.09, 6.49, 23.04], [0.16, 2.66, 23.31], [6.19, 2.14, 23.12], [2.24, 6.44, 23.68], [8.23, 7.16, 23.8], [3.46, 2.35, 24.14], [7.17, 3.43, 23.94], [3.86, 6.56, 24.21], [1.57, 0.43, 24.13], [4.17, 8.21, 24.63], [8.41, 4.43, 24.97], [6.05, 3.28, 25.26], [8.17, 6.13, 25.1], [2.91, 0.94, 25.11], [3.91, 5.5, 25.49], [6.56, 6.3, 25.63], [0.78, 6.63, 26.33], [7.46, 10.87, 6.66], [1.59, 9.89, 7.55], [4.35, 9.82, 7.6], [5.56, 13.67, 7.92], [8.32, 10.32, 7.89], [1.89, 17.15, 7.75], [8.01, 8.76, 8.62], [4.28, 12.56, 8.52], [6.88, 13.29, 9.0], [4.47, 10.85, 8.83], [1.03, 16.63, 9.25], [4.97, 15.15, 8.88], [0.09, 11.39, 9.22], [6.08, 10.74, 9.49], [2.28, 15.28, 9.5], [8.32, 15.47, 9.83], [3.3, 10.81, 10.11], [7.14, 11.99, 10.21], [3.88, 15.43, 10.12], [1.43, 9.05, 10.49], [4.11, 17.08, 10.47], [8.43, 13.03, 11.09], [5.78, 12.57, 11.26], [8.2, 14.68, 11.34], [2.97, 9.56, 11.36], [7.52, 10.68, 11.44], [4.02, 14.44, 11.48], [6.59, 15.09, 11.7], [1.92, 10.83, 12.17], [4.45, 10.09, 12.28], [0.96, 15.1, 12.38], [5.52, 13.81, 12.5], [0.28, 10.52, 12.56], [2.69, 16.96, 12.64], [0.04, 8.86, 12.84], [4.28, 12.78, 13.32], [6.92, 13.35, 13.53], [4.52, 11.11, 13.62], [1.29, 16.46, 13.65], [5.16, 15.2, 13.71], [0.18, 11.54, 13.89], [6.15, 10.83, 14.04], [2.33, 15.16, 14.44], [8.29, 15.86, 14.59], [3.31, 10.87, 14.77], [7.19, 12.13, 14.83], [3.96, 15.44, 14.86], [1.56, 9.02, 14.95], [4.2, 17.1, 15.16], [8.44, 13.19, 15.64], [5.79, 12.61, 15.85], [8.2, 14.85, 15.94], [2.95, 9.51, 15.97], [7.55, 10.77, 16.02], [4.06, 14.43, 16.21], [6.56, 15.13, 16.36], [1.91, 10.81, 16.76], [4.42, 10.1, 16.91], [0.92, 15.09, 17.09], [5.53, 13.84, 17.15], [0.28, 10.53, 17.18], [2.68, 16.94, 17.27], [0.04, 8.86, 17.47], [4.28, 12.78, 17.96], [6.92, 13.35, 18.17], [4.52, 11.11, 18.26], [1.29, 16.46, 18.28], [5.16, 15.2, 18.34], [0.18, 11.54, 18.53], [6.15, 10.83, 18.68], [2.33, 15.16, 19.07], [8.29, 15.86, 19.22], [3.31, 10.87, 19.41], [7.19, 12.13, 19.46], [3.96, 15.44, 19.49], [1.56, 9.02, 19.58], [4.2, 17.1, 19.79], [8.43, 13.2, 20.29], [5.8, 12.65, 20.5], [8.21, 14.85, 20.57], [2.94, 9.52, 20.58], [7.56, 10.79, 20.71], [4.1, 14.54, 20.93], [6.62, 15.15, 21.14], [1.94, 10.79, 21.4], [4.43, 10.07, 21.58], [0.99, 15.07, 21.68], [5.55, 13.81, 21.84], [0.3, 10.54, 21.84], [2.74, 16.95, 21.87], [0.07, 8.85, 22.08], [4.26, 12.72, 22.6], [6.9, 13.24, 22.87], [4.54, 11.07, 22.91], [1.36, 16.43, 22.82], [5.2, 15.08, 23.24], [0.22, 11.38, 23.26], [6.09, 10.74, 23.51], [2.37, 15.21, 23.75], [8.37, 15.88, 23.76], [3.38, 10.79, 24.16], [7.13, 12.12, 24.24], [3.97, 15.49, 24.3], [1.5, 8.88, 24.31], [4.2, 17.22, 24.37], [8.19, 14.05, 25.73], [5.46, 12.66, 25.25], [8.17, 15.66, 25.4], [2.92, 9.39, 25.14], [3.95, 14.98, 25.9], [6.66, 16.45, 25.66], [0.8, 16.45, 26.5], [4.43, 2.53, 38.08], [0.09, 0.79, 38.06], [6.11, 0.8, 38.14], [2.5, 0.79, 37.59], [0.44, 2.53, 36.58], [5.3, 2.53, 35.94], [2.8, 2.53, 35.71], [6.97, 0.8, 35.65], [0.35, 2.53, 34.15], [4.53, 0.79, 34.1], [2.07, 0.8, 33.95], [6.95, 0.81, 33.29], [4.87, 2.52, 32.45], [1.29, 2.53, 31.77], [7.34, 2.51, 31.63], [2.98, 0.83, 31.59], [4.87, 2.54, 30.14], [0.69, 0.66, 29.86], [6.57, 0.8, 29.83], [3.2, 0.82, 29.14], [1.06, 2.56, 28.27], [5.84, 2.85, 26.89], [3.46, 2.59, 27.59], [7.4, 1.28, 27.75], [4.43, 5.99, 38.08], [0.09, 4.26, 38.06], [6.11, 4.26, 38.14], [2.5, 4.26, 37.59], [0.44, 5.99, 36.58], [5.3, 5.99, 35.94], [2.8, 5.99, 35.71], [6.97, 4.26, 35.65], [0.35, 5.99, 34.15], [4.53, 4.25, 34.1], [2.07, 4.26, 33.95], [6.95, 4.27, 33.29], [4.87, 5.98, 32.45], [1.32, 6.02, 31.8], [7.33, 5.99, 31.61], [3.06, 4.28, 31.65], [4.85, 6.01, 30.14], [0.74, 4.27, 30.11], [6.6, 4.28, 29.87], [3.13, 4.26, 29.19], [1.05, 5.95, 27.93], [6.17, 6.12, 27.32], [3.69, 5.89, 27.61], [7.65, 4.19, 27.81], [4.43, 9.45, 38.08], [0.09, 7.72, 38.06], [6.11, 7.72, 38.14], [2.5, 7.72, 37.59], [0.44, 9.45, 36.58], [5.3, 9.45, 35.94], [2.8, 9.45, 35.71], [6.97, 7.72, 35.65], [0.35, 9.45, 34.15], [4.53, 7.72, 34.1], [2.07, 7.72, 33.95], [6.95, 7.73, 33.29], [4.87, 9.44, 32.45], [1.25, 9.43, 31.81], [7.29, 9.41, 31.63], [2.95, 7.77, 31.55], [4.73, 9.45, 30.05], [0.65, 7.53, 29.78], [6.52, 7.74, 29.85], [3.04, 7.68, 29.01], [0.82, 9.57, 28.31], [5.54, 9.75, 27.63], [3.14, 9.66, 27.55], [7.28, 8.27, 27.75], [4.43, 12.92, 38.08], [0.09, 11.18, 38.06], [6.11, 11.19, 38.14], [2.5, 11.18, 37.59], [0.44, 12.91, 36.58], [5.3, 12.91, 35.94], [2.8, 12.91, 35.71], [6.97, 11.18, 35.65], [0.35, 12.92, 34.15], [4.53, 11.18, 34.1], [2.07, 11.18, 33.95], [6.95, 11.19, 33.29], [4.87, 12.9, 32.45], [1.28, 12.94, 31.81], [7.32, 12.98, 31.64], [2.99, 11.17, 31.67], [4.78, 12.91, 30.17], [0.5, 11.18, 30.14], [6.47, 11.21, 29.87], [2.88, 11.22, 29.29], [0.82, 12.85, 28.29], [5.48, 12.81, 26.84], [3.21, 12.79, 27.68], [7.37, 11.31, 27.7], [4.43, 16.38, 38.08], [0.09, 14.64, 38.06], [6.11, 14.65, 38.14], [2.5, 14.64, 37.59], [0.44, 16.37, 36.58], [5.3, 16.38, 35.94], [2.8, 16.38, 35.71], [6.97, 14.65, 35.65], [0.35, 16.38, 34.15], [4.53, 14.64, 34.1], [2.07, 14.64, 33.95], [6.95, 14.65, 33.29], [4.87, 16.37, 32.45], [1.3, 16.39, 31.79], [7.33, 16.39, 31.61], [2.95, 14.65, 31.58], [4.85, 16.38, 30.17], [0.61, 14.79, 29.83], [6.48, 14.63, 29.83], [3.1, 14.63, 29.12], [1.28, 16.37, 28.13], [6.17, 16.47, 27.32], [3.73, 16.41, 27.65], [7.2, 14.21, 27.73]], "relaxed_positions_A": [[7.46, 2.21, 6.66], [1.59, 1.24, 7.55], [4.35, 1.17, 7.6], [5.56, 5.02, 7.92], [8.32, 1.66, 7.89], [1.89, 8.5, 7.75], [8.01, 0.11, 8.62], [4.28, 3.91, 8.52], [6.88, 4.63, 9.0], [4.47, 2.19, 8.83], [1.03, 7.98, 9.25], [4.97, 6.49, 8.88], [0.09, 2.74, 9.22], [6.08, 2.09, 9.49], [2.28, 6.63, 9.5], [8.32, 6.82, 9.83], [3.3, 2.15, 10.11], [7.14, 3.34, 10.21], [3.88, 6.78, 10.12], [1.43, 0.4, 10.49], [4.11, 8.43, 10.47], [8.43, 4.38, 11.09], [5.78, 3.91, 11.26], [8.2, 6.02, 11.34], [2.97, 0.9, 11.36], [7.52, 2.02, 11.44], [4.02, 5.79, 11.48], [6.59, 6.43, 11.7], [1.92, 2.17, 12.17], [4.45, 1.44, 12.28], [0.96, 6.45, 12.38], [5.52, 5.15, 12.5], [0.28, 1.87, 12.56], [2.69, 8.3, 12.64], [0.04, 0.21, 12.84], [4.28, 4.12, 13.32], [6.92, 4.7, 13.53], [4.52, 2.46, 13.62], [1.29, 7.8, 13.65], [5.16, 6.54, 13.71], [0.18, 2.88, 13.89], [6.15, 2.18, 14.04], [2.33, 6.5, 14.44], [8.29, 7.21, 14.59], [3.31, 2.22, 14.77], [7.19, 3.48, 14.83], [3.96, 6.78, 14.86], [1.56, 0.37, 14.95], [4.2, 8.45, 15.16], [8.44, 4.53, 15.64], [5.79, 3.96, 15.85], [8.2, 6.2, 15.94], [2.95, 0.85, 15.97], [7.55, 2.11, 16.02], [4.06, 5.78, 16.21], [6.56, 6.48, 16.36], [1.91, 2.15, 16.76], [4.42, 1.45, 16.91], [0.92, 6.44, 17.09], [5.53, 5.18, 17.15], [0.28, 1.87, 17.18], [2.68, 8.29, 17.27], [0.04, 0.21, 17.47], [4.28, 4.12, 17.96], [6.92, 4.7, 18.17], [4.52, 2.46, 18.26], [1.29, 7.8, 18.28], [5.16, 6.54, 18.34], [0.18, 2.88, 18.53], [6.15, 2.18, 18.68], [2.33, 6.5, 19.07], [8.29, 7.21, 19.22], [3.31, 2.22, 19.41], [7.19, 3.48, 19.46], [3.96, 6.78, 19.49], [1.56, 0.37, 19.58], [4.2, 8.45, 19.79], [8.41, 4.54, 20.28], [5.8, 3.97, 20.5], [8.18, 6.21, 20.55], [2.94, 0.84, 20.57], [7.56, 2.15, 20.68], [4.03, 5.76, 20.82], [6.56, 6.49, 21.01], [1.9, 2.14, 21.41], [4.39, 1.44, 21.52], [0.91, 6.43, 21.68], [5.49, 5.21, 21.76], [0.28, 1.8, 21.78], [2.69, 8.29, 21.93], [0.06, 0.14, 21.94], [4.3, 4.11, 22.58], [6.89, 4.74, 22.84], [4.54, 2.45, 22.84], [1.27, 7.78, 22.88], [5.09, 6.47, 23.0], [0.16, 2.68, 23.27], [6.2, 2.14, 23.1], [2.26, 6.46, 23.65], [8.26, 7.16, 23.82], [3.44, 2.37, 24.13], [7.18, 3.46, 23.94], [3.88, 6.58, 24.2], [1.55, 0.47, 24.01], [4.2, 8.25, 24.56], [8.42, 4.46, 24.92], [6.01, 3.31, 25.23], [8.18, 6.15, 25.15], [2.86, 0.95, 25.09], [3.91, 5.54, 25.47], [6.55, 6.34, 25.63], [0.85, 6.62, 26.34], [7.46, 10.87, 6.66], [1.59, 9.89, 7.55], [4.35, 9.82, 7.6], [5.56, 13.67, 7.92], [8.32, 10.32, 7.89], [1.89, 17.15, 7.75], [8.01, 8.76, 8.62], [4.28, 12.56, 8.52], [6.88, 13.29, 9.0], [4.47, 10.85, 8.83], [1.03, 16.63, 9.25], [4.97, 15.15, 8.88], [0.09, 11.39, 9.22], [6.08, 10.74, 9.49], [2.28, 15.28, 9.5], [8.32, 15.47, 9.83], [3.3, 10.81, 10.11], [7.14, 11.99, 10.21], [3.88, 15.43, 10.12], [1.43, 9.05, 10.49], [4.11, 17.08, 10.47], [8.43, 13.03, 11.09], [5.78, 12.57, 11.26], [8.2, 14.68, 11.34], [2.97, 9.56, 11.36], [7.52, 10.68, 11.44], [4.02, 14.44, 11.48], [6.59, 15.09, 11.7], [1.92, 10.83, 12.17], [4.45, 10.09, 12.28], [0.96, 15.1, 12.38], [5.52, 13.81, 12.5], [0.28, 10.52, 12.56], [2.69, 16.96, 12.64], [0.04, 8.86, 12.84], [4.28, 12.78, 13.32], [6.92, 13.35, 13.53], [4.52, 11.11, 13.62], [1.29, 16.46, 13.65], [5.16, 15.2, 13.71], [0.18, 11.54, 13.89], [6.15, 10.83, 14.04], [2.33, 15.16, 14.44], [8.29, 15.86, 14.59], [3.31, 10.87, 14.77], [7.19, 12.13, 14.83], [3.96, 15.44, 14.86], [1.56, 9.02, 14.95], [4.2, 17.1, 15.16], [8.44, 13.19, 15.64], [5.79, 12.61, 15.85], [8.2, 14.85, 15.94], [2.95, 9.51, 15.97], [7.55, 10.77, 16.02], [4.06, 14.43, 16.21], [6.56, 15.13, 16.36], [1.91, 10.81, 16.76], [4.42, 10.1, 16.91], [0.92, 15.09, 17.09], [5.53, 13.84, 17.15], [0.28, 10.53, 17.18], [2.68, 16.94, 17.27], [0.04, 8.86, 17.47], [4.28, 12.78, 17.96], [6.92, 13.35, 18.17], [4.52, 11.11, 18.26], [1.29, 16.46, 18.28], [5.16, 15.2, 18.34], [0.18, 11.54, 18.53], [6.15, 10.83, 18.68], [2.33, 15.16, 19.07], [8.29, 15.86, 19.22], [3.31, 10.87, 19.41], [7.19, 12.13, 19.46], [3.96, 15.44, 19.49], [1.56, 9.02, 19.58], [4.2, 17.1, 19.79], [8.43, 13.21, 20.25], [5.8, 12.65, 20.48], [8.18, 14.86, 20.58], [2.94, 9.51, 20.61], [7.58, 10.79, 20.69], [4.08, 14.51, 20.9], [6.59, 15.15, 21.1], [1.94, 10.79, 21.37], [4.43, 10.07, 21.59], [0.95, 15.05, 21.68], [5.52, 13.81, 21.85], [0.31, 10.57, 21.86], [2.7, 16.91, 21.83], [0.07, 8.87, 22.09], [4.24, 12.71, 22.58], [6.88, 13.27, 22.85], [4.53, 11.08, 22.93], [1.32, 16.42, 22.82], [5.15, 15.1, 23.19], [0.25, 11.45, 23.24], [6.08, 10.77, 23.53], [2.34, 15.23, 23.74], [8.34, 15.91, 23.75], [3.37, 10.79, 24.16], [7.07, 12.2, 24.3], [3.94, 15.51, 24.29], [1.53, 8.9, 24.32], [4.17, 17.24, 24.36], [8.27, 14.05, 25.7], [5.54, 12.78, 25.23], [8.18, 15.67, 25.4], [2.96, 9.38, 25.18], [3.92, 14.98, 25.87], [6.66, 16.43, 25.65], [0.88, 16.47, 26.44], [4.42, 2.54, 38.07], [0.08, 0.8, 38.04], [6.1, 0.8, 38.13], [2.5, 0.8, 37.58], [0.43, 2.53, 36.56], [5.29, 2.53, 35.93], [2.79, 2.53, 35.69], [6.96, 0.8, 35.64], [0.34, 2.54, 34.13], [4.52, 0.8, 34.08], [2.06, 0.8, 33.94], [6.94, 0.81, 33.28], [4.87, 2.52, 32.43], [1.33, 2.54, 31.75], [7.39, 2.51, 31.65], [3.01, 0.83, 31.56], [4.95, 2.54, 30.14], [0.71, 0.65, 29.84], [6.64, 0.82, 29.82], [3.21, 0.83, 29.1], [1.07, 2.56, 28.23], [5.85, 2.88, 26.88], [3.51, 2.63, 27.62], [7.41, 1.32, 27.72], [4.42, 6.0, 38.07], [0.08, 4.26, 38.04], [6.1, 4.27, 38.13], [2.5, 4.26, 37.58], [0.43, 5.99, 36.56], [5.29, 6.0, 35.93], [2.79, 5.99, 35.69], [6.96, 4.26, 35.64], [0.34, 6.0, 34.13], [4.52, 4.26, 34.08], [2.06, 4.26, 33.94], [6.94, 4.27, 33.28], [4.87, 5.99, 32.43], [1.33, 6.03, 31.78], [7.35, 6.0, 31.62], [3.07, 4.29, 31.62], [4.94, 6.02, 30.11], [0.72, 4.3, 30.09], [6.62, 4.27, 29.85], [3.08, 4.28, 29.18], [1.1, 5.96, 27.97], [6.19, 6.13, 27.35], [3.7, 5.9, 27.64], [7.67, 4.2, 27.81], [4.42, 9.46, 38.07], [0.08, 7.72, 38.04], [6.1, 7.73, 38.13], [2.5, 7.72, 37.58], [0.43, 9.46, 36.56], [5.29, 9.46, 35.93], [2.79, 9.46, 35.69], [6.96, 7.73, 35.64], [0.34, 9.46, 34.13], [4.52, 7.72, 34.08], [2.06, 7.73, 33.94], [6.94, 7.74, 33.28], [4.87, 9.45, 32.43], [1.27, 9.43, 31.79], [7.3, 9.42, 31.63], [2.99, 7.76, 31.54], [4.78, 9.46, 30.03], [0.69, 7.59, 29.8], [6.57, 7.76, 29.83], [3.08, 7.71, 28.99], [0.88, 9.62, 28.25], [5.65, 9.77, 27.56], [3.26, 9.68, 27.55], [7.36, 8.26, 27.75], [4.42, 12.92, 38.07], [0.08, 11.19, 38.04], [6.1, 11.19, 38.13], [2.5, 11.19, 37.58], [0.43, 12.92, 36.56], [5.29, 12.92, 35.93], [2.79, 12.92, 35.69], [6.96, 11.19, 35.64], [0.34, 12.92, 34.13], [4.52, 11.18, 34.08], [2.06, 11.19, 33.94], [6.94, 11.2, 33.28], [4.87, 12.91, 32.43], [1.31, 12.95, 31.78], [7.34, 12.98, 31.65], [3.02, 11.16, 31.66], [4.82, 12.92, 30.16], [0.51, 11.17, 30.15], [6.52, 11.22, 29.83], [2.84, 11.22, 29.28], [0.91, 12.81, 28.23], [5.61, 12.8, 26.87], [3.34, 12.77, 27.7], [7.45, 11.33, 27.69], [4.42, 16.38, 38.07], [0.08, 14.65, 38.04], [6.1, 14.65, 38.13], [2.5, 14.65, 37.58], [0.43, 16.38, 36.56], [5.29, 16.38, 35.93], [2.79, 16.38, 35.69], [6.96, 14.65, 35.64], [0.34, 16.38, 34.13], [4.52, 14.65, 34.08], [2.06, 14.65, 33.94], [6.94, 14.66, 33.28], [4.87, 16.37, 32.43], [1.32, 16.4, 31.77], [7.36, 16.38, 31.62], [3.0, 14.68, 31.59], [4.95, 16.41, 30.14], [0.69, 14.77, 29.82], [6.54, 14.62, 29.83], [3.13, 14.61, 29.11], [1.3, 16.36, 28.09], [6.23, 16.48, 27.34], [3.77, 16.38, 27.67], [7.29, 14.24, 27.75]], "largest_force_eV_per_A": 0.109}, "notes_on_the_results": {"warnings": ["As₂O₅'s bare levels, and so the dipole, are those of its partly filled plane, and may be far from a real surface's. So may the line-up, where the crystals hardly bond.", "The Fermi level has reached r²SCAN's own conduction band, whose carriers hold it back, so the barriers are less sure. The edges are read just behind the relaxed atoms.", "The joined cell has rearranged, moving an atom of O in As₂O₅ by 1.4 Å, and another search could end elsewhere.", "The crystals have begun to react or mix, and the values include that. These atoms have lost at least half of their shortest bonds to their own crystal, and are bonded to the other: 1 O of As₂O₅ (from As to Pt)."]}, "run_times": ["structure search with the learned potential PET-MAD and D3 (344 atoms): 2,384 s on 16 vCPUs (AMD EPYC).", "r²SCAN+rVV10 potentials and edges of a bulk crystal in our DFT code (28 atoms): 23 s on 16 vCPUs (Intel Xeon).", "HSE06 band edges of a bulk crystal in our DFT code (28 atoms): 14 s on 60 vCPUs (AMD EPYC).", "r²SCAN+rVV10 relaxation of a slab in our DFT code, 7 runs (120 to 344 atoms): 182 to 3,004 s each on 16 vCPUs (AMD EPYC).", "r²SCAN+rVV10 single point of a slab in our DFT code, 3 runs (344 atoms): 423 to 673 s each on 60 vCPUs (Intel Xeon).", "r²SCAN+rVV10 single point of a slab in our DFT code, 4 runs (120 to 224 atoms): 120 to 331 s each on 16 vCPUs (AMD EPYC)."]}